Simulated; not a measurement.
{"material": "Fd-3m TiW(100) [bcc (100)] on P-31m CdAs₂O₆(10-12)", "family": "metals on semiconductors and insulators", "design": {"substrate": "CdAs2O6", "film": "TiW", "fit": 1}, "method": "One abrupt interface between two stoichiometric slabs in vacuum, at 0 K, with the film strained to the substrate. Indices are on the axes of each space group's standard setting. Each crystal was relaxed beforehand in r²SCAN+rVV10 in VASP. The learned potential PET-MAD ranked its faces and endings, and with D3 chose the arrangement, and but for magnetic metals and some other magnets set the film's thinning and inner displacements and each slab's far face, which DFT holds as they are. r²SCAN+rVV10 in our DFT code (PAW, 480 eV, dipole correction) relaxed up to 6 Å on each side of the interface, and the same atoms of each slab alone, for up to three pairs of endings. The values are those of the pair with the highest work of separation less the cost of its two cuts, which is the potential's less what the bare slabs gain in DFT. Band edges are those of the unstrained bulk crystals in HSE06, plus any spin–orbit shift from r²SCAN in VASP, lined up by the atoms' potentials in each slab's middle, and followed to the interface along any field there.", "check_against_measurements": {"summary": "The barriers were compared with published measurements on 249 pairs, whatever face was measured and with a pair's two barriers related by its measured gap, and were 0.45 eV off for electrons and 0.53 for holes (root mean square), with the largest misses on wide gaps. Their differences between two substrates under one metal beat predicting none, though for electrons only narrowly without the gaps of over 5 eV, but those between two metals on one substrate didn't: they were 0.44 eV off against 0.38, though 70% of those measured at 0.2 eV or more had the right sign. The works were compared with those of 62 pairs, mostly from liquid drops on ceramics or glass and then raised by 28% (the median by which the solid metals' calculated surface energies exceed their liquids' measured surface tensions), and were 0.76 J/m² too high on average, most of all on nitrides, SiC and diamond, and their differences were worse than predicting none (1.04 against 0.54 J/m²). The dipole is unchecked. Where two metals' barriers were calculated to differ by 0.65 eV or more, the measured difference was typically a third of that, so a ranking of metals is the calculation's, and may not hold in real contacts. The 25 electron barriers that were calculated at 0.6 eV or less, with 1.5 eV or more for holes, were 0.5 eV too low on average. About a fifth of the library was added after this comparison: most of its magnets, ordered alloys and semimetals, every crystal of over 24 atoms, and those with Pr, Nd or a noble gas. Eleven electron barriers with those metals, seven of them Cr's, were then 0.77 eV off, or 0.43 without Cr on BN, which was 2.2 eV too low. Three more were stopped unfinished.", "properties": {"electron barrier": {"bar": "missed, with an error in a change of substrate of 0.63 eV, against a bar of 0.40 and 1.31 for predicting no change", "least_change_taken_as_resolved": "0.65 eV"}, "hole barrier": {"bar": "missed, with an error in a change of substrate of 0.80 eV, against a bar of 0.40 and 1.71 for predicting no change", "least_change_taken_as_resolved": "0.8 eV"}}, "failed": {"a barrier's change between two metals on one substrate": "an error of 0.44 eV, against a bar of 0.40 and 0.38 for predicting no change", "work of separation": "an error in a change of 1.04 J/m², against a bar of 0.45 and 0.54 for predicting no change"}}, "known_limit": "Against measurements of liquid metals on crystals with a gap, this method's works of separation did worse than predicting no change. They are those of ideal, clean faces, and can be many times the measured ones, above all on diamond, SiC and nitrides.", "warnings": ["TiW is a small ordered cell, which stands for a crystal whose mixed atoms are usually disordered.", "Nothing tests how far the two crystals would react in time, or whether this interface could be grown. Other faces, endings or oxygen contents can give very different values."], "caution": "Some of these results are doubtful; see the notes after them.", "substrate": {"formula": "CdAs2O6", "space_group": "P-31m", "lattice_lengths_A": [4.844, 4.844, 4.877], "face": "(10-12)", "cells_in_the_ending": 1, "outer_planes_before_relaxing": "AsO, O at 0.5 Å, CdO₂ at 0.9 Å, AsO at 1.5 Å", "on_the_relaxed_bare_face": "each element's outermost atom lies at a depth of 0.0 Å for O, 0.7 Å for As and 1.0 Å for Cd", "hse06_gap_eV": 4.22, "r2scan_rvv10_gap_without_spin_orbit_coupling_eV": 3.05, "spin_orbit_coupling_included": true, "bare_ionisation_energy_eV": 9.18, "bare_electron_affinity_eV": 4.96}, "film": {"formula": "TiW", "space_group": "Fd-3m", "lattice_lengths_A": [6.341, 6.341, 6.341], "face": "(100)", "cells_in_the_ending": 1, "outer_planes_before_relaxing": "TiW, TiW at 1.6 Å", "on_the_relaxed_bare_face": "each element's outermost atom lies at a depth of 0.0 Å for Ti and 0.2 Å for W", "note": "The lattice lengths are the unstrained crystal's, and the bare levels the strained film's.", "bare_work_function_eV": 4.08}, "fit": "5 cells of TiW(100) on 2 of CdAs₂O₆(10-12), with [031] along [1-210], in 94.0 Å² and 242 atoms; the film is strained by −3.2% and −3.4% in the plane and +4.0% along its normal", "values": {"electron_barrier_eV": 0.23, "hole_barrier_eV": 3.99, "work_of_separation_J_per_m2": 4.08, "shortest_distance_across_A": 1.8, "interface_dipole_eV": -1.11}, "standard_errors": {"electron_barrier_eV": 0.2, "hole_barrier_eV": 0.2, "interface_dipole_eV": 0.2}, "definitions": {"electron_barrier_eV": "The substrate's conduction edge less the Fermi level.", "hole_barrier_eV": "The Fermi level less the substrate's valence edge.", "work_of_separation_J_per_m2": "The energy to part the interface into two relaxed slabs, with the film still strained.", "shortest_distance_across_A": "The shortest distance between an atom of the substrate and one of the film.", "interface_dipole_eV": "How far joining raises the film's levels against the substrate's, from where a common vacuum level puts them.", "standard_errors": "Rough allowances for tied endings, a field in a slab, charge in r²SCAN's bands or a semimetal's gap on the k-mesh. They aren't statistical, and leave out the method's own error."}, "search": ["the learned potential PET-MAD, with D3's dispersion, relaxed 32 placings, and has a work of separation of 4.12 J/m² for this one", "CdAs₂O₆ ends, before relaxing and in one cell of its face, in AsO, O at 0.5 Å, CdO₂ at 0.9 Å, AsO at 1.5 Å", "TiW ends, before relaxing and in one cell of its face, in TiW, TiW at 1.6 Å", "TiW's indices are on its ordered cell's axes, and its (100) is the (100) face of its parent bcc"], "other_endings": [], "bonding": "shortest distance across 1.80 Å (Ti–O, the film's atom first); contacts within 1.17 times their covalent radii and 0.7 Å of both atoms' shortest: Ti–O 10.6 per nm² at 1.80–2.28 Å, W–O 9.6 per nm² at 1.99–2.63 Å, W–As 3.2 per nm² at 2.46–2.82 Å, Ti–As 2.1 per nm² at 2.61–2.67 Å", "structure": {"cell_A": [[9.688, 0.0, 0.0], [0.0, 9.705, 0.0], [0.0, 0.0, 44.8]], "symbols": "O As O O Cd O O As O O As O O Cd O O As O O As O O Cd O O As O O As O O Cd O O As O O As O O Cd O O As O O As O O Cd O O As O O As O O Cd O O As O O As O O Cd O O As O O As O O Cd O O As O O As O O Cd O O As O O As O O Cd O O As O O As O O Cd O O As O O As O O Cd O O As O O As O O Cd O O As O O As O O Cd O O As O O As O O Cd O O As O O As O O Cd O O As O O As O O Cd O O As O Ti W Ti W Ti W Ti W Ti W Ti W Ti W Ti W Ti W Ti W Ti W Ti W Ti W Ti W Ti W Ti W Ti W Ti W Ti W Ti W Ti W Ti W Ti W Ti W Ti W Ti W Ti W Ti W Ti W Ti W Ti W Ti W Ti W Ti W Ti W Ti W Ti W Ti W Ti W Ti W", "substrate_atoms": 162, "positions_from_the_learned_potential_A": [[0.5, 5.21, 6.55], [0.31, 3.6, 7.24], [4.35, 2.3, 6.55], [3.32, 6.84, 7.26], [4.79, 0.38, 7.59], [1.75, 3.0, 7.79], [0.88, 7.8, 7.75], [4.8, 6.2, 8.05], [4.26, 4.43, 8.52], [2.99, 9.19, 8.59], [2.41, 7.42, 8.72], [1.48, 5.88, 9.04], [0.92, 0.79, 9.51], [2.41, 3.83, 9.67], [3.92, 6.79, 9.58], [3.36, 1.66, 10.01], [2.44, 0.09, 10.26], [1.81, 8.1, 10.35], [0.62, 3.01, 10.84], [0.01, 1.29, 11.01], [3.95, 9.41, 11.23], [3.34, 4.39, 11.61], [4.85, 7.33, 11.63], [1.53, 0.62, 11.78], [0.91, 5.28, 12.13], [4.84, 3.71, 12.4], [4.24, 1.99, 12.58], [3.02, 6.64, 12.92], [2.42, 4.92, 13.1], [1.51, 3.35, 13.37], [0.91, 8.0, 13.71], [2.42, 1.28, 13.8], [3.93, 4.25, 13.9], [3.33, 8.91, 14.24], [2.42, 7.34, 14.51], [1.82, 5.61, 14.69], [0.6, 0.56, 15.03], [0.0, 8.55, 15.21], [3.93, 6.98, 15.48], [3.33, 1.93, 15.82], [4.84, 4.9, 15.91], [1.51, 7.88, 16.0], [0.91, 2.83, 16.34], [4.84, 1.26, 16.61], [4.24, 9.24, 16.8], [3.02, 4.19, 17.14], [2.42, 2.47, 17.32], [1.51, 0.9, 17.59], [0.91, 5.55, 17.93], [2.42, 8.53, 18.02], [3.93, 1.8, 18.11], [3.33, 6.46, 18.45], [2.42, 4.89, 18.72], [1.82, 3.16, 18.9], [0.6, 7.82, 19.24], [0.0, 6.09, 19.43], [3.93, 4.52, 19.7], [3.35, 9.19, 19.98], [4.88, 2.46, 20.06], [1.48, 5.37, 20.26], [0.92, 0.41, 20.62], [4.86, 8.48, 20.84], [4.19, 6.79, 21.02], [3.11, 1.76, 21.33], [2.46, 0.02, 21.45], [1.55, 8.18, 21.79], [0.96, 3.0, 22.25], [2.42, 6.13, 22.11], [3.9, 8.97, 22.33], [3.29, 4.1, 22.65], [2.58, 2.45, 22.91], [2.06, 0.68, 23.12], [0.37, 5.62, 23.24], [0.01, 3.62, 23.66], [4.13, 2.22, 23.8], [2.64, 7.46, 25.15], [0.24, 0.1, 24.17], [1.84, 2.66, 24.56], [9.48, 7.74, 24.83], [5.29, 7.73, 25.56], [4.1, 4.35, 25.22], [5.34, 5.21, 6.55], [5.16, 3.6, 7.24], [9.19, 2.3, 6.55], [8.17, 6.84, 7.26], [9.64, 0.38, 7.59], [6.6, 3.0, 7.79], [5.73, 7.8, 7.75], [9.65, 6.2, 8.05], [9.11, 4.43, 8.52], [7.84, 9.19, 8.59], [7.26, 7.42, 8.72], [6.33, 5.88, 9.04], [5.77, 0.79, 9.51], [7.26, 3.83, 9.67], [8.77, 6.79, 9.58], [8.21, 1.66, 10.01], [7.28, 0.09, 10.26], [6.66, 8.1, 10.35], [5.46, 3.01, 10.84], [4.86, 1.29, 11.01], [8.79, 9.41, 11.23], [8.18, 4.39, 11.61], [0.0, 7.33, 11.63], [6.38, 0.62, 11.78], [5.75, 5.28, 12.13], [9.69, 3.71, 12.4], [9.09, 1.99, 12.58], [7.87, 6.64, 12.92], [7.27, 4.92, 13.1], [6.36, 3.35, 13.37], [5.75, 8.0, 13.71], [7.27, 1.28, 13.8], [8.78, 4.25, 13.9], [8.18, 8.91, 14.24], [7.27, 7.34, 14.51], [6.66, 5.61, 14.69], [5.45, 0.56, 15.03], [4.84, 8.55, 15.21], [8.78, 6.98, 15.48], [8.18, 1.93, 15.82], [9.69, 4.9, 15.91], [6.36, 7.88, 16.0], [5.75, 2.83, 16.34], [9.69, 1.26, 16.61], [9.09, 9.24, 16.8], [7.87, 4.19, 17.14], [7.27, 2.47, 17.32], [6.36, 0.9, 17.59], [5.75, 5.55, 17.93], [7.27, 8.53, 18.02], [8.78, 1.8, 18.11], [8.18, 6.46, 18.45], [7.27, 4.89, 18.72], [6.66, 3.16, 18.9], [5.45, 7.82, 19.24], [4.84, 6.09, 19.43], [8.78, 4.52, 19.7], [8.19, 9.22, 20.06], [9.67, 2.46, 20.08], [6.33, 5.37, 20.23], [5.77, 0.4, 20.61], [0.0, 8.52, 20.83], [9.06, 6.82, 21.01], [7.9, 1.71, 21.49], [7.29, 9.69, 21.59], [6.39, 8.1, 21.83], [5.82, 3.11, 22.19], [7.22, 6.0, 22.2], [8.82, 9.04, 22.38], [8.17, 3.9, 22.73], [7.21, 2.36, 23.06], [6.62, 0.64, 23.24], [5.39, 5.58, 23.31], [4.91, 3.97, 23.57], [8.61, 1.91, 24.21], [7.91, 5.61, 25.16], [4.58, 0.12, 24.22], [6.34, 3.19, 24.65], [7.91, 9.36, 26.28], [0.04, 6.07, 24.93], [9.65, 3.31, 26.35], [5.86, 5.09, 38.25], [8.77, 6.06, 37.99], [6.83, 7.03, 36.56], [7.8, 4.12, 36.55], [8.76, 6.06, 34.94], [5.86, 5.09, 34.9], [7.8, 4.12, 33.28], [6.83, 7.03, 33.28], [5.86, 5.07, 31.65], [8.76, 6.07, 31.66], [6.8, 7.0, 30.0], [7.77, 4.09, 30.05], [8.8, 6.07, 28.54], [5.87, 5.03, 28.33], [7.58, 3.93, 26.28], [7.1, 6.68, 26.8], [7.8, 8.97, 38.25], [1.02, 0.24, 37.99], [8.76, 1.21, 36.56], [0.05, 8.0, 36.55], [1.01, 0.24, 34.94], [7.8, 8.97, 34.9], [0.05, 8.0, 33.28], [8.76, 1.21, 33.28], [7.78, 8.97, 31.62], [1.03, 0.25, 31.64], [8.77, 1.2, 30.03], [0.04, 8.06, 30.03], [1.05, 0.32, 28.28], [7.79, 8.96, 28.41], [9.62, 8.21, 26.7], [8.82, 1.42, 26.69], [1.99, 7.03, 38.25], [4.89, 8.0, 37.99], [2.95, 8.97, 36.56], [3.92, 6.06, 36.55], [4.89, 8.0, 34.94], [1.98, 7.03, 34.9], [3.92, 6.06, 33.28], [2.95, 8.97, 33.28], [1.99, 7.06, 31.65], [4.89, 8.01, 31.63], [2.99, 9.0, 29.92], [3.93, 6.05, 30.05], [4.87, 7.89, 28.21], [1.99, 7.1, 28.43], [3.41, 6.03, 25.95], [2.93, 8.83, 26.66], [3.92, 1.2, 38.25], [6.83, 2.18, 37.99], [4.89, 3.15, 36.56], [5.86, 0.24, 36.55], [6.83, 2.18, 34.94], [3.92, 1.21, 34.9], [5.86, 0.24, 33.28], [4.89, 3.15, 33.28], [3.94, 1.2, 31.62], [6.81, 2.16, 31.63], [4.87, 3.1, 29.94], [5.84, 0.21, 29.91], [6.87, 2.18, 28.34], [3.93, 1.22, 28.19], [6.05, 0.24, 26.69], [4.87, 3.2, 26.75], [0.05, 3.14, 38.25], [2.96, 4.12, 37.99], [1.01, 5.09, 36.56], [1.98, 2.18, 36.55], [2.95, 4.12, 34.94], [0.04, 3.15, 34.9], [1.98, 2.18, 33.28], [1.01, 5.09, 33.28], [0.04, 3.14, 31.66], [2.96, 4.1, 31.65], [1.03, 5.11, 30.06], [2.01, 2.17, 29.98], [2.97, 4.16, 28.37], [0.02, 3.17, 28.54], [1.87, 2.32, 26.42], [0.94, 5.16, 27.06]], "relaxed_positions_A": [[0.5, 5.21, 6.55], [0.31, 3.6, 7.24], [4.35, 2.3, 6.55], [3.32, 6.84, 7.26], [4.79, 0.38, 7.59], [1.75, 3.0, 7.79], [0.88, 7.8, 7.75], [4.8, 6.2, 8.05], [4.26, 4.43, 8.52], [2.99, 9.19, 8.59], [2.41, 7.42, 8.72], [1.48, 5.88, 9.04], [0.92, 0.79, 9.51], [2.41, 3.83, 9.67], [3.92, 6.79, 9.58], [3.36, 1.66, 10.01], [2.44, 0.09, 10.26], [1.81, 8.1, 10.35], [0.62, 3.01, 10.84], [0.01, 1.29, 11.01], [3.95, 9.41, 11.23], [3.34, 4.39, 11.61], [4.85, 7.33, 11.63], [1.53, 0.62, 11.78], [0.91, 5.28, 12.13], [4.84, 3.71, 12.4], [4.24, 1.99, 12.58], [3.02, 6.64, 12.92], [2.42, 4.92, 13.1], [1.51, 3.35, 13.37], [0.91, 8.0, 13.71], [2.42, 1.28, 13.8], [3.93, 4.25, 13.9], [3.33, 8.91, 14.24], [2.42, 7.34, 14.51], [1.82, 5.61, 14.69], [0.6, 0.56, 15.03], [0.0, 8.55, 15.21], [3.93, 6.98, 15.48], [3.33, 1.93, 15.82], [4.84, 4.9, 15.91], [1.51, 7.88, 16.0], [0.91, 2.83, 16.34], [4.84, 1.26, 16.61], [4.24, 9.24, 16.8], [3.02, 4.19, 17.14], [2.42, 2.47, 17.32], [1.51, 0.9, 17.59], [0.91, 5.55, 17.93], [2.42, 8.53, 18.02], [3.93, 1.8, 18.11], [3.33, 6.46, 18.45], [2.42, 4.89, 18.72], [1.82, 3.16, 18.9], [0.6, 7.82, 19.24], [0.0, 6.09, 19.43], [3.93, 4.52, 19.7], [3.35, 9.19, 20.0], [4.88, 2.45, 20.12], [1.5, 5.42, 20.22], [0.9, 0.41, 20.56], [4.87, 8.5, 20.82], [4.22, 6.81, 20.99], [3.04, 1.78, 21.31], [2.44, 0.04, 21.46], [1.52, 8.18, 21.78], [0.95, 3.02, 22.26], [2.41, 6.14, 22.21], [3.93, 9.03, 22.28], [3.27, 4.12, 22.7], [2.55, 2.45, 22.96], [2.0, 0.68, 23.11], [0.43, 5.85, 23.21], [-0.06, 3.59, 23.65], [4.14, 2.19, 23.75], [2.6, 7.41, 25.15], [0.29, 0.12, 24.33], [1.82, 2.67, 24.58], [9.44, 7.75, 24.9], [5.32, 7.68, 25.62], [4.16, 4.31, 25.25], [5.34, 5.21, 6.55], [5.16, 3.6, 7.24], [9.19, 2.3, 6.55], [8.17, 6.84, 7.26], [9.64, 0.38, 7.59], [6.6, 3.0, 7.79], [5.73, 7.8, 7.75], [9.65, 6.2, 8.05], [9.11, 4.43, 8.52], [7.84, 9.19, 8.59], [7.26, 7.42, 8.72], [6.33, 5.88, 9.04], [5.77, 0.79, 9.51], [7.26, 3.83, 9.67], [8.77, 6.79, 9.58], [8.21, 1.66, 10.01], [7.28, 0.09, 10.26], [6.66, 8.1, 10.35], [5.46, 3.01, 10.84], [4.86, 1.29, 11.01], [8.79, 9.41, 11.23], [8.18, 4.39, 11.61], [0.0, 7.33, 11.63], [6.38, 0.62, 11.78], [5.75, 5.28, 12.13], [9.69, 3.71, 12.4], [9.09, 1.99, 12.58], [7.87, 6.64, 12.92], [7.27, 4.92, 13.1], [6.36, 3.35, 13.37], [5.75, 8.0, 13.71], [7.27, 1.28, 13.8], [8.78, 4.25, 13.9], [8.18, 8.91, 14.24], [7.27, 7.34, 14.51], [6.66, 5.61, 14.69], [5.45, 0.56, 15.03], [4.84, 8.55, 15.21], [8.78, 6.98, 15.48], [8.18, 1.93, 15.82], [9.69, 4.9, 15.91], [6.36, 7.88, 16.0], [5.75, 2.83, 16.34], [9.69, 1.26, 16.61], [9.09, 9.24, 16.8], [7.87, 4.19, 17.14], [7.27, 2.47, 17.32], [6.36, 0.9, 17.59], [5.75, 5.55, 17.93], [7.27, 8.53, 18.02], [8.78, 1.8, 18.11], [8.18, 6.46, 18.45], [7.27, 4.89, 18.72], [6.66, 3.16, 18.9], [5.45, 7.82, 19.24], [4.84, 6.09, 19.43], [8.78, 4.52, 19.7], [8.17, 9.19, 20.05], [9.67, 2.47, 20.15], [6.35, 5.43, 20.21], [5.77, 0.37, 20.58], [-0.01, 8.51, 20.83], [9.04, 6.81, 20.98], [7.86, 1.71, 21.39], [7.27, 9.71, 21.58], [6.38, 8.13, 21.82], [5.8, 3.17, 22.14], [7.27, 6.01, 22.28], [8.8, 9.06, 22.36], [8.18, 3.92, 22.59], [7.21, 2.42, 22.96], [6.59, 0.72, 23.16], [5.4, 5.54, 23.3], [4.9, 3.95, 23.58], [8.68, 1.98, 23.99], [7.99, 5.58, 25.1], [4.56, 0.12, 24.29], [6.39, 3.17, 24.54], [8.0, 9.32, 26.4], [0.11, 6.04, 24.89], [9.67, 3.18, 26.44], [5.91, 5.04, 38.34], [8.82, 6.02, 38.07], [6.88, 6.99, 36.65], [7.85, 4.08, 36.64], [8.82, 6.02, 35.02], [5.91, 5.05, 34.99], [7.85, 4.08, 33.36], [6.88, 6.99, 33.36], [5.89, 5.02, 31.72], [8.81, 6.02, 31.76], [6.82, 6.94, 30.07], [7.84, 4.06, 30.16], [8.83, 6.01, 28.57], [5.94, 4.99, 28.36], [7.71, 3.88, 26.27], [7.19, 6.61, 26.81], [7.85, 8.92, 38.34], [1.07, 0.2, 38.07], [8.82, 1.17, 36.65], [0.1, 7.96, 36.64], [1.07, 0.19, 35.02], [7.85, 8.93, 34.99], [0.1, 7.96, 33.36], [8.82, 1.16, 33.36], [7.82, 8.92, 31.71], [1.09, 0.21, 31.72], [8.83, 1.16, 30.09], [0.1, 8.0, 30.11], [1.12, 0.28, 28.38], [7.85, 8.88, 28.54], [9.73, 8.15, 26.76], [8.88, 1.33, 26.92], [2.04, 6.98, 38.34], [4.95, 7.96, 38.07], [3.0, 8.93, 36.65], [3.97, 6.02, 36.64], [4.94, 7.96, 35.02], [2.04, 6.99, 34.99], [3.97, 6.02, 33.36], [3.0, 8.93, 33.36], [2.05, 7.02, 31.72], [4.93, 7.96, 31.7], [3.05, 8.95, 29.94], [3.98, 6.02, 30.08], [4.93, 7.81, 28.25], [2.04, 7.03, 28.47], [3.39, 6.03, 25.97], [3.01, 8.79, 26.78], [3.98, 1.16, 38.34], [6.88, 2.14, 38.07], [4.94, 3.11, 36.65], [5.91, 0.19, 36.64], [6.88, 2.14, 35.02], [3.97, 1.16, 34.99], [5.91, 0.19, 33.36], [4.94, 3.1, 33.36], [3.99, 1.15, 31.68], [6.87, 2.12, 31.72], [4.93, 3.08, 29.97], [5.9, 0.16, 29.99], [6.89, 2.17, 28.44], [4.0, 1.19, 28.24], [6.13, 0.18, 26.77], [4.97, 3.22, 26.76], [0.1, 3.1, 38.34], [3.01, 4.08, 38.07], [1.07, 5.05, 36.65], [2.04, 2.14, 36.64], [3.0, 4.08, 35.02], [0.1, 3.11, 34.99], [2.04, 2.13, 33.36], [1.07, 5.05, 33.36], [0.11, 3.1, 31.75], [3.02, 4.07, 31.72], [1.1, 5.08, 30.14], [2.08, 2.14, 30.08], [3.01, 4.14, 28.38], [0.1, 3.14, 28.64], [1.88, 2.3, 26.43], [0.94, 5.07, 27.09]], "largest_force_eV_per_A": 0.211}, "notes_on_the_results": {"warnings": ["The Fermi level has reached r²SCAN's own conduction band, whose carriers hold it back, so the barriers are less sure. The edges are read just behind the relaxed atoms.", "The joined cell has rearranged, moving an atom of O in CdAs₂O₆ by 3.3 Å, and another search could end elsewhere.", "The crystals have begun to react or mix, and the values include that. These atoms have lost at least half of their shortest bonds to their own crystal, and are bonded to the other: 2 O of CdAs₂O₆ (from As to Ti), 1 As of CdAs₂O₆ (from O to W) and 2 O of CdAs₂O₆ (from As to W)."]}, "run_times": ["structure search with the learned potential PET-MAD and D3 (242 atoms): 1,355 s on 16 vCPUs (AMD EPYC).", "r²SCAN+rVV10 potentials and edges of a bulk crystal in our DFT code (9 atoms): 6 s on 16 vCPUs (AMD EPYC).", "HSE06 band edges of a bulk crystal in our DFT code (9 atoms): 12 s on 16 vCPUs (AMD EPYC).", "r²SCAN+rVV10 relaxation of a slab in our DFT code, 3 runs (80 to 242 atoms): 56 to 2,156 s each on 16 vCPUs (AMD EPYC, Intel Xeon).", "r²SCAN+rVV10 single point of a slab in our DFT code (242 atoms): 605 s on 60 vCPUs (Intel Xeon).", "r²SCAN+rVV10 single point of a slab in our DFT code, 2 runs (80 to 162 atoms): 42 to 300 s each on 16 vCPUs (AMD EPYC, Intel Xeon)."]}